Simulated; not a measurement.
{"formula": "RbMgAlH6", "space_group": "Imma", "property": "Bader charges", "method": {"name": "r²SCAN, with Bader's analysis of the density", "program": "our DFT code", "known_error": "In our tests on over 100 crystals, our DFT code's and VASP's mean charges of an element differed by 0.01 e in the median, and by about 0.3 e at most, in perchlorates, where our DFT code's match a calculation with all the electrons."}, "notes": ["A Bader charge is not an oxidation state: in a salt it's usually smaller, and in an alloy it also counts how the atoms share the space.", "Our own script averages the atoms' charges, and gives any maximum of the density on a bond between two like atoms of a non-metal or metalloid to those atoms.", "The remaining notes are on the crystal's structure and ground state.", "The gap in r²SCAN is typically 20 to 30% too narrow, by our tests."], "values": {"mean_charges_e": {"Rb": 0.85, "Mg": 1.67, "Al": 2.37, "H": -0.81}, "mean_basin_volumes_Å3": {"Rb": 27.6, "Mg": 5.8, "Al": 4.5, "H": 11.9}}, "structure": {"cell": {"a": 6.675, "b": 6.893, "c": 9.497}, "sites": [["Rb", "4e", 0, 0.25, 0.6119], ["Mg", "4a", 0, 0, 0], ["Al", "4c", 0.25, 0.25, 0.25], ["H", "4e", 0, 0.25, 0.2994], ["H", "4e", 0, 0.25, 0.9135], ["H", "16j", 0.2159, 0.0721, 0.1261]], "relaxed_in": "r²SCAN", "starting_structure": "a guess, made by putting other elements into another crystal's structure, and relaxing or resizing it with learned potentials"}, "ground_state": {"method": "r²SCAN", "program": "our DFT code", "energy_above_hull_meV_per_atom": 0, "magnetic_order": "none"}, "run_times": {"this_property": ["Our DFT code, r²SCAN single point with Bader charges (18 atoms, 192 k-points): 21 s on 4 vCPUs (Intel Xeon)."]}}